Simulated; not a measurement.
{"formula": "CrRu6Ga5", "space_group": "Immm", "property": "magnetic ground state among collinear orders", "method": {"name": "r²SCAN", "program": "dft", "known_error": "On metals of V to Ni other than oxides and halides in our tests, it told rightly whether a magnet has a net moment or is an antiferromagnet in 82 of 96, made strong magnets' net moments 14% too large on average, and gave moments to 13 of 22 that have no magnetic order. Its competing phases and elements may have used any of our builds. Put on one zero, their energies agreed within 0.13 meV per atom in nine of ten, but about one magnetic run in fifty ended in another state."}, "notes": ["The moments are spins alone, and a site's is that within a sphere whose radius is about 0.4 of its atom's shortest bond.", "A label such as Ru1 counts that element's sites, in the structure's order.", "The polarisation is averaged over about 0.1 eV.", "Moments that are too large can reverse the polarisation's sign, as they do in iron.", "In our tests r²SCAN made most magnetic metals' net moments too large, a few by over half. A weak moment can be several times too large, and even a large one may not be real."], "caution": "Some of these results are doubtful; see the notes after them.", "values": {"magnetic_order": "ferromagnetic", "kind_of_order_is_decided_in_this_method": true, "net_moment_μB_per_formula_unit": 0.95, "magnetisation_T": 0.068, "site_moments_μB": {"Cr": 2.55, "Ru1": -0.26, "Ru2": -0.29}, "spin_polarisation_at_fermi_level_percent": 37, "list_of_orders": [{"order": "parallel spins", "energy_meV_per_magnetic_atom": 0}, {"order": "spins opposed in half of the Cr–Cr pairs at 4.25 Å, none at 5.99 Å and 1/3 at 7.34 Å", "energy_meV_per_magnetic_atom": 14.5}, {"order": "spins opposed in none of the Cr–Cr pairs at 4.25 Å, none at 5.99 Å and 2/3 at 7.34 Å", "energy_meV_per_magnetic_atom": 15.8}, {"order": "spins opposed in all of the Cr–Cr pairs at 4.25 Å, none at 5.99 Å and 2/3 at 7.34 Å", "energy_meV_per_magnetic_atom": 21}]}, "structure": {"cell": {"a": 4.246, "b": 5.993, "c": 12.712}, "sites": [["Cr", "2a", 0, 0, 0], ["Ru", "4h", 0, 0.2427, 0.5], ["Ru", "8l", 0, 0.2533, 0.1683], ["Ga", "2d", 0.5, 0, 0.5], ["Ga", "4i", 0, 0, 0.3315], ["Ga", "4j", 0.5, 0, 0.159]], "relaxed_in": "r²SCAN", "starting_structure": "a guess, made by putting other elements into another crystal's structure, and relaxing or resizing it with learned potentials"}, "ground_state": {"method": "r²SCAN", "program": "dft", "energy_above_hull_meV_per_atom": 0}, "notes_on_the_results": {"notes": ["By their coarse meshes of k-points, the list's energies can be several meV off.", "The opposed moments on Ru are too small to count in the order's name, and over 0.5 μB they would make it ferrimagnetic.", "This is the lowest state found from eight collinear starts. The list's distances and energies, per Cr, are from rougher runs with fewer k-points, on the structure relaxed from parallel spins. With the two compared states relaxed and with the full k-points, the best other state of short period (spins opposed in none of the pairs at 4.25 Å, none at 5.99 Å and 2/3 at 7.34 Å) lies 18.6 meV per Cr higher. An order that turns over less often, as with two layers up and two down, or unevenly, as with one spin in four, lies closer to parallel spins, at +14.2 meV per Cr with the full k-points, but isn't counted as the best other state. The list leaves out further states, from +31 up."]}}